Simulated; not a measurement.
{"series": "On chlorides, heavier halides and chlorinated surfaces, a metal atom takes 2 py", "what_changes": "the surface", "about": "These values are gathered from the members' own records, and the series may have further members that aren't given here. A pair of members is compared in the methods that have both. The methods disagree on it if two put it in opposite orders, each by more than any stated margin, and it's otherwise too close to tell if one is within that margin. Signs are counted likewise. A percentage is null where the mean size is within the margin. Agreement between methods doesn't show that they're right.", "quantities": [{"quantity": "the energy to take up the last ligand, in eV"}, {"quantity": "the energy for the atom to leave with its ligands, in eV"}, {"quantity": "the energy of the whole removal from this site, in eV"}, {"quantity": "the energy of the whole removal from the bulk crystal, in eV", "methods_and_checks": ["A model of a step in thermal atomic layer etching. Materials and reagents are varied systematically, so this pair needn't be a known or workable etch. Each value is the energy of its equation's right side less the left, so a large positive one is a very unfavourable step. What isn't in square brackets is a gas. Each gas is the one written molecule, though some would condense or form dimers, as those of Al and Ga do strongly. Plane-wave PAW DFT, with no zero-point terms. Learned potentials proposed the structures, r²SCAN+rVV10 converged them, and any other method is a single point on those. RPBE has no dispersion term, so can put a state that dispersion binds, as it does a large adsorbed molecule, far too high. This sort of step hasn't been checked against measurements on surfaces. With two or more ligands on the atom, one search alone can miss a far lower form. "], "members": [{"member": "AgCl(100)", "note": "One of its states wasn't found as a sound minimum, though it may have one."}, {"member": "CoCl₂(10-14)", "note": "[Co's share of the crystal] + 2 pyridine → CoCl₂(py)₂. It doesn't depend on the face.", "r²SCAN+rVV10": -0.43, "HSE06-D3(BJ)": -0.27, "rev-vdW-DF2": -0.57, "RPBE": -0.96, "ωB97M-V": -0.2}, {"member": "CoCl₂(10-14) with one added CoCl₂ unit", "note": "[Co's share of the crystal] + 2 pyridine → CoCl₂(py)₂. It doesn't depend on the face.", "r²SCAN+rVV10": -0.43, "HSE06-D3(BJ)": -0.27, "rev-vdW-DF2": -0.57, "RPBE": -0.96, "ωB97M-V": -0.2}, {"member": "CuBr(110)", "note": "[Cu's share of the crystal] + 2 pyridine → CuBr(py)₂. It doesn't depend on the face. Its own record lists a doubt.", "r²SCAN+rVV10": -0.11, "rev-vdW-DF2": -0.2, "RPBE": -0.4, "ωB97M-V": 0.15}, {"member": "CuCl(110)", "note": "[Cu's share of the crystal] + 2 pyridine → CuCl(py)₂. It doesn't depend on the face. Its own record lists a doubt.", "r²SCAN+rVV10": -0.08, "HSE06-D3(BJ)": 0.3, "rev-vdW-DF2": -0.2, "RPBE": -0.42, "ωB97M-V": 0.2}, {"member": "CuCl₂(001)", "note": "[Cu's share of the crystal] + 2 pyridine → CuCl₂(py)₂. It doesn't depend on the face.", "r²SCAN+rVV10": -0.37, "HSE06-D3(BJ)": -0.23, "rev-vdW-DF2": -0.42, "RPBE": -0.69}, {"member": "CuI(110)", "note": "[Cu's share of the crystal] + 2 pyridine → CuI(py)₂. It doesn't depend on the face. Its own record lists a doubt.", "r²SCAN+rVV10": 0.01, "HSE06-D3(BJ)": 0.52, "rev-vdW-DF2": -0.05, "RPBE": -0.27, "ωB97M-V": 0.25}, {"member": "FeCl₂(10-14)", "note": "[Fe's share of the crystal] + 2 pyridine → FeCl₂(py)₂. It doesn't depend on the face. Its own record lists a doubt.", "r²SCAN+rVV10": -0.49, "rev-vdW-DF2": -0.56, "RPBE": -0.97}, {"member": "LaCl₃(10-10)", "note": "[La's share of the crystal] + 2 pyridine → LaCl₃(py)₂. It doesn't depend on the face.", "r²SCAN+rVV10": 1.03, "HSE06-D3(BJ)": 1.14, "rev-vdW-DF2": 0.83, "RPBE": -0.22, "ωB97M-V": 1.23}, {"member": "MgCl₂(10-14)", "note": "[Mg's share of the crystal] + 2 pyridine → MgCl₂(py)₂. It doesn't depend on the face.", "r²SCAN+rVV10": -0.03, "HSE06-D3(BJ)": 0.08, "rev-vdW-DF2": -0.1, "RPBE": -0.41, "ωB97M-V": 0.02}, {"member": "MnCl₂(10-14)", "note": "[Mn's share of the crystal] + 2 pyridine → MnCl₂(py)₂. It doesn't depend on the face.", "r²SCAN+rVV10": -0.07, "HSE06-D3(BJ)": 0.09, "rev-vdW-DF2": -0.25, "RPBE": -0.61, "ωB97M-V": 0.07}, {"member": "NiCl₂(10-14)", "note": "[Ni's share of the crystal] + 2 pyridine → NiCl₂(py)₂. In r²SCAN+rVV10 another spin of NiCl₂(py)₂ lies within 0.3 eV, which the other methods didn't calculate and may prefer. It doesn't depend on the face. Its own record lists a doubt.", "r²SCAN+rVV10": -0.11, "HSE06-D3(BJ)": -0.08, "rev-vdW-DF2": -0.17, "RPBE": -0.58, "ωB97M-V": -0.04}, {"member": "NiCl₂(10-14) with one added NiCl₂ unit", "note": "[Ni's share of the crystal] + 2 pyridine → NiCl₂(py)₂. In r²SCAN+rVV10 another spin of NiCl₂(py)₂ lies within 0.3 eV, which the other methods didn't calculate and may prefer. It doesn't depend on the face. Its own record lists a doubt.", "r²SCAN+rVV10": -0.11, "HSE06-D3(BJ)": -0.08, "rev-vdW-DF2": -0.17, "RPBE": -0.58, "ωB97M-V": -0.04}, {"member": "δ-ZnCl₂(100)", "note": "[Zn's share of the crystal] + 2 pyridine → ZnCl₂(py)₂. It doesn't depend on the face.", "r²SCAN+rVV10": -0.58, "HSE06-D3(BJ)": -0.47, "rev-vdW-DF2": -0.59, "RPBE": -0.75, "ωB97M-V": -0.54}]}]}